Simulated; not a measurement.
{"formula": "CsRbZrTe3", "space_group": "C2/c", "property": "Bader charges", "method": {"name": "r²SCAN+rVV10, with Bader's analysis of the density", "program": "our DFT code", "known_error": "In our tests on over 100 crystals, our DFT code's and VASP's mean charges of an element differed by 0.01 e in the median, and by about 0.3 e at most, in perchlorates, where our DFT code's match a calculation with all the electrons."}, "notes": ["Sites are numbered by element in the order of the structure's list, and are given only where an element's atoms differ by 0.05 e or more.", "A Bader charge is not an oxidation state: in a salt it's usually smaller, and in an alloy it also counts how the atoms share the space.", "Our own script averages the atoms' charges, and gives any maximum of the density on a bond between two like atoms of a non-metal or metalloid to those atoms.", "The values leave out spin–orbit coupling.", "The remaining notes are on the crystal's structure and ground state.", "Without spin–orbit coupling, a narrow gap in r²SCAN+rVV10 of a compound of Sb, Te, Hg or Tl can be too wide as well as too narrow."], "values": {"mean_charges_e": {"Cs": 0.79, "Rb": 0.78, "Zr": 1.78, "Te": -1.12}, "charges_of_unlike_sites_e": {"Te1": -1.15, "Te2": -1.1}, "mean_basin_volumes_Å3": {"Cs": 43.2, "Rb": 30.5, "Zr": 16.9, "Te": 54.1}}, "structure": {"cell": {"a": 8.054, "b": 17.482, "c": 7.618, "beta": 109.18}, "sites": [["Cs", "4e", 0, 0.2476, 0.25], ["Rb", "4e", 0, 0.6029, 0.25], ["Zr", "4e", 0, 0.9576, 0.25], ["Te", "4e", 0, 0.8001, 0.25], ["Te", "8f", 0.2306, 0.0509, 0.521]], "relaxed_in": "r²SCAN+rVV10", "starting_structure": "a guess, made by putting other elements into a known structure and scaling its cell"}, "ground_state": {"method": "r²SCAN+rVV10", "program": "our DFT code", "energy_above_hull_meV_per_atom": 40, "magnetic_order": "none"}, "run_times": {"this_property": ["Our DFT code, r²SCAN+rVV10 single point with Bader charges (12 atoms, 90 k-points): 26 s on 16 vCPUs (Intel Xeon)."]}}